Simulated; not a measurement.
{"formula": "Ag3CuSe2", "space_group": "I4_132", "property": "elastic stiffness", "method": {"name": "r²SCAN, from the stresses under strains of about 1% with the atoms relaxed, at 0 K", "program": "dft", "known_error": "In our tests of r²SCAN on semiconductors and insulators without moments, the bulk modulus was typically 6% from the measured one (167 crystals), and the shear modulus 4%, mostly too high (57). The strained cells have tetrahedra with Blöchl's correction."}, "notes": ["The constants are the independent ones, in Voigt's notation.", "The first three moduli are a polycrystal's, as Hill's means of Reuss's and Voigt's bounds, and they give the sound speeds and the Debye temperature. The hydrostatic bulk modulus is a single crystal's, in the limit of zero pressure. The minimum conductivity is Cahill's estimate of what vibrations alone would carry in the same solid fully disordered, at high temperature, and isn't the crystal's.", "An elastically stable crystal can still have unstable vibrations.", "The remaining notes are on the crystal's structure and ground state.", "r²SCAN puts Cu's and Ag's filled d levels too high, so such a compound's gap is typically 0.6 to 1.1 eV too narrow, and can close."], "values": {"bulk_modulus_GPa": 49.2, "shear_modulus_GPa": 13.2, "young_modulus_GPa": 36.2, "poisson_ratio": 0.38, "elastically_stable": true, "elastic_constants_GPa": {"C11": 67.4, "C12": 40.2, "C44": 12.9}, "density_g_per_cm3": 7.37, "hydrostatic_bulk_modulus_GPa": 49.2, "bulk_modulus_bounds_GPa": [49.2, 49.2], "shear_modulus_bounds_GPa": [13.1, 13.2], "universal_anisotropy_index": 0.02, "bulk_over_shear_modulus": 3.74, "young_moduli_along_x_y_z_GPa": [37.4, 37.4, 37.4], "linear_compressibilities_along_x_y_z_per_TPa": [6.77, 6.77, 6.77], "longitudinal_sound_speed_km_per_s": 3.01, "transverse_sound_speed_km_per_s": 1.34, "mean_sound_speed_km_per_s": 1.51, "debye_temperature_K": 164, "minimum_lattice_thermal_conductivity_W_per_m_K": 0.42}, "measured": ["Measured on Ag1.5Cu0.5Se (alloy, fcc, Fm-3m): density 7.9 g/cm³ (573 K, X-ray diffraction).", "Measured on Ag1.5Cu0.5Se (alloy, fcc, Fm-3m): density 7.95 g/cm³ (523 K, X-ray diffraction)."], "structure": {"cell": {"a": 9.941}, "sites": [["Ag", "24f", 0.3585, 0, 0.25], ["Cu", "8a", 0.125, 0.125, 0.125], ["Se", "16e", 0.2596, 0.2596, 0.2596]], "relaxed_in": "r²SCAN", "starting_structure": "a guess, made by putting other elements into another crystal's structure, and relaxing or resizing it with learned potentials"}, "ground_state": {"method": "r²SCAN", "program": "dft", "energy_above_hull_meV_per_atom": 5, "magnetic_order": "none"}, "run_times": {"this_property": ["r²SCAN relaxation in a fixed cell for the elastic constants, 3 runs (24 atoms, 8×8×8 k-mesh): from 26 s (1 step) to 1.8 min (5 steps) on 16 vCPUs, summing to 3.5 min.", "r²SCAN single point for the elastic constants (24 atoms, 8×8×8 k-mesh): 26 s on 16 vCPUs (Intel Xeon).", "Together these used 64 vCPU-minutes."]}}